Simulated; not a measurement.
{"formula": "Sc4NTe3", "space_group": "Cmmm", "property": "plasma frequency and Fermi velocity", "method": {"name": "r²SCAN", "program": "The DFT code and BoltzTraP2 26.3.1", "known_error": "In our tests on 28 metals, its plasma frequencies missed the measured ones by 13% in the median and were mostly too high, most of all in the magnets Fe and FeSn, at 1.7 and 2.6 times the measured."}, "notes": ["BoltzTraP2 interpolated the bands from 205 irreducible k-points. The sums over the Fermi surface are at 300 K, without spin–orbit coupling. The plasma frequency is Drude's, unscreened. All electrons are taken to have one mean free path λ, which isn't calculated. Correlations that make electrons heavier are left out.", "These are the figures of the magnetic order that is given, and can change much with that order."], "caution": "The crystal's structure or ground state is in some doubt; see the notes after the results.", "structure": {"cell": {"a": 8.004, "b": 11.417, "c": 3.82}, "sites": [["Sc", "4g", 0.3068, 0, 0], ["Sc", "4j", 0, 0.3085, 0.5], ["N", "2c", 0.5, 0, 0.5], ["Te", "2d", 0, 0, 0.5], ["Te", "4e", 0.25, 0.25, 0]], "relaxed_in": "r²SCAN", "starting_structure": "a guess, made by putting other elements into a known structure and scaling its cell"}, "values": {"plasma_frequency_eV": 2.11, "rms_fermi_velocity_1e5_m_per_s": 2.45, "resistivity_times_mean_free_path_1e-16_ohm_m2": 29.7, "lowest_plasma_frequency_eV": 1.64, "highest_plasma_frequency_eV": 2.82, "resistivity_times_mean_free_path_along_best_axis_1e-16_ohm_m2": 17.9, "resistivity_times_mean_free_path_along_worst_axis_1e-16_ohm_m2": 46.7, "spin_polarisation_of_current_percent": -4}, "ground_state": {"method": "r²SCAN", "program": "dft", "energy_above_hull_meV_per_atom": 236, "magnetic_order": "ferromagnetic", "kind_of_order_is_decided_in_this_method": false}, "notes_on_the_results": {"notes": ["The plasma frequency is 2.82 eV along c, 1.67 along a and 1.64 along b, with a root mean square of 2.11.", "The resistivity times λ is 17.9 × 10⁻¹⁶ Ω m² along c, 41.7 along b and 46.7 along a, with a harmonic mean of 29.7.", "The mean plasma frequency is 1.47 eV for the majority spin and 1.52 eV for the minority spin, which add in squares. In these sums the two spins have 0.35 and 0.27 states per eV and atom, with root-mean-square velocities of 2.26 and 2.69 × 10⁵ m/s. With one relaxation time, the current's spin polarisation is 4%, in favour of the minority spin.", "The remaining notes are on the crystal's structure and ground state.", "The crystal's relaxation moved far from the starting structure.", "The magnetic order is undecided, since the lowest states are too close to rank with confidence. DFT often gives a metal weak moments that the real one lacks, so this one's may not be real."]}, "run_times": {"this_property": ["r²SCAN single point with band energies, 3 runs (8 atoms, 528 k-points, spin-polarised): from 14 s (bands at 81 k-points) to 28 s (bands at 320 k-points) on 16 vCPUs (AMD EPYC), summing to 63 s.", "BoltzTraP2, band interpolation and Boltzmann transport, 2 runs (8 atoms, 8 bands): 2 s (81 irreducible k-points) and 2 s (205 irreducible k-points) on 4 vCPUs (AMD EPYC).", "Together these used 17 vCPU-minutes."]}}